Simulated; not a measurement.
{"title": "Ordered monolayers of R–PO(OH)₂ (R = dodecyl) on bare ZrN(100)", "method": "Plane-wave PAW DFT in VASP 6.6.1, at 0 K with no vibrations. rev-vdW-DF2 relaxed the structures, and r²SCAN+rVV10, optB88-vdW and BEEF-vdW are single points on those. The three vdW-DFs use VASP's recommended PAW datasets at 500 eV, and r²SCAN+rVV10 harder ones at 600 eV. The single points have real-space projectors, a dipole correction and on a metal a finer mesh of k-points than the relaxations. Smearing is Gaussian, of 0.15 eV on a metal and otherwise 0.03, and energies are extrapolated to none. At each density, rigid molecules with extended chains were packed from random starts, the learned potential PET-MAD-S with D3 relaxed and varied the best of those, and DFT relaxed the lowest few. The free molecule is the lowest of up to four conformers, with its chain extended. A second search on the potential began from the lowest arrangements of the heads and their protons that it had found with ethyl tails.", "known_errors": "This kind of calculation missed our marks against measured monolayers, each of which was compared at its measured density, or else at the one with the lowest energy per molecule. For 33 layers the change of work function was off by 0.5 to 0.6 eV (69 to 87%, by the functional), mostly too negative, which is about as poor as guessing one value. Only 8 of those were measured from a clean face, and there rev-vdW-DF2 was off by 0.4 eV (56%). The tilts of 22 were off by 23° (109%), mostly too large. The thicknesses of 13 were off by 18%, and the densities of 18 by 19%, both mostly too small. The energies are unchecked. A second, harder search of 55 random layers found a packing over 0.1 eV lower for 3 of them, by up to 0.3 eV (16%). It moved their changes of work function, which depend strongly on the packing, by about 0.14 eV (12%) on average, and by up to 1.6 eV. Finer k-points moved 16 layers' energies by at most 0.02 eV (0.3% on average). The layer is a perfect crystal with at most three molecules in its cell, on a flat face. So small a cell can space the heads unevenly, which overstates a layer's crowding. A real layer has disordered chains, domains and pinholes, and may rebuild the face, as thiolates do on Cu, Ag and Au by binding adatoms. The search started from the stated form of the head, with acidic protons free to move, so another form may be lower. No barrier to forming the layer, or to its falling apart, was calculated. The energies leave out the entropy that a gas loses on binding, and any solvent, so they don't by themselves say which density forms. ", "face": {"name": "bare ZrN(100)", "made": "The slab was cut from the bulk crystal, with 4 atomic layers. The lowest 2 are held at the bulk's places. It keeps the lattice constants of r²SCAN+rVV10, and was relaxed again in each layer's own cell.", "known_error": "This slab is thin: with four more planes, one layer's change of work function went from 0.13 to 0.28 eV, and the energy moved by at most 0.05 eV (4%)."}, "molecule": {"formula": "C₁₂H₂₇O₃P", "smiles": "OP(=O)(O)CCCCCCCCCCCC", "R": "dodecyl"}, "equation": "R–PO(OH)₂ → RPO₃H* + ½ H₂", "notation": "* marks what is on the face, and a negative energy is downhill from the clean face and the gas. A tilt is from the face's normal, and the thickness runs from the clean face's highest atom to each molecule's highest, both other than H, and is averaged over the cell's molecules. The change of work function is that of the vacuum level over the face, against that under the slab.", "layers": [{"molecules_per_nm²": 4.77, "area_per_molecule_Å²": 21.0, "molecules_in_the_cell": 1, "k_points": "9×9", "energy_of_the_equation_per_molecule_eV": {"rev-vdW-DF2": -4.77, "r²SCAN+rVV10": -5.09, "optB88-vdW": -5.42, "BEEF-vdW": -4.31}, "energy_per_area_in_rev-vdW-DF2_eV_per_nm²": -22.8, "change_of_work_function_eV": {"rev-vdW-DF2": 0.18, "r²SCAN+rVV10": 0.31, "optB88-vdW": 0.22, "BEEF-vdW": 0.26}, "work_function_of_the_clean_slab_eV": {"rev-vdW-DF2": 2.73, "r²SCAN+rVV10": 2.29, "optB88-vdW": 2.71, "BEEF-vdW": 2.72}, "tilt_of_each_tail_degrees": [28], "thickness_Å": 16.9, "gauche_bonds_within_the_cell's_tails": 0, "each_molecule's_bonds_to_the_face_Å": ["O–Zr 2.14, O–Zr 2.25"], "packings_relaxed_with_the_potential": 237, "DFT's_other_packings_above_it_eV_per_molecule": [0.0, 0.02]}, {"molecules_per_nm²": 3.82, "area_per_molecule_Å²": 26.2, "molecules_in_the_cell": 2, "k_points": "4×9", "energy_of_the_equation_per_molecule_eV": {"rev-vdW-DF2": -4.79, "r²SCAN+rVV10": -5.13, "optB88-vdW": -5.44, "BEEF-vdW": -4.3}, "energy_per_area_in_rev-vdW-DF2_eV_per_nm²": -18.3, "change_of_work_function_eV": {"rev-vdW-DF2": 0.24, "r²SCAN+rVV10": 0.37, "optB88-vdW": 0.29, "BEEF-vdW": 0.32}, "work_function_of_the_clean_slab_eV": {"rev-vdW-DF2": 2.73, "r²SCAN+rVV10": 2.28, "optB88-vdW": 2.7, "BEEF-vdW": 2.71}, "tilt_of_each_tail_degrees": [49, 49], "thickness_Å": 13.6, "gauche_bonds_within_the_cell's_tails": 0, "each_molecule's_bonds_to_the_face_Å": ["O–Zr 2.18, O–Zr 2.24", "O–Zr 2.16, O–Zr 2.26"], "packings_relaxed_with_the_potential": 236, "DFT's_other_packings_above_it_eV_per_molecule": [0.05, 0.09, 0.14]}, {"molecules_per_nm²": 3.18, "area_per_molecule_Å²": 31.4, "molecules_in_the_cell": 1, "k_points": "6×10", "energy_of_the_equation_per_molecule_eV": {"rev-vdW-DF2": -4.77, "r²SCAN+rVV10": -5.07, "optB88-vdW": -5.38, "BEEF-vdW": -4.36}, "energy_per_area_in_rev-vdW-DF2_eV_per_nm²": -15.2, "change_of_work_function_eV": {"rev-vdW-DF2": 0.17, "r²SCAN+rVV10": 0.3, "optB88-vdW": 0.21, "BEEF-vdW": 0.25}, "work_function_of_the_clean_slab_eV": {"rev-vdW-DF2": 2.73, "r²SCAN+rVV10": 2.28, "optB88-vdW": 2.71, "BEEF-vdW": 2.71}, "tilt_of_each_tail_degrees": [54], "thickness_Å": 12.1, "gauche_bonds_within_the_cell's_tails": 0, "each_molecule's_bonds_to_the_face_Å": ["O–Zr 2.19, O–Zr 2.24"], "packings_relaxed_with_the_potential": 240, "DFT's_other_packings_above_it_eV_per_molecule": [0.0, 0.01]}], "between_the_densities": {"molecules_per_nm²_with_the_lowest_energy_per_molecule": {"rev-vdW-DF2": 3.82, "r²SCAN+rVV10": 3.82, "optB88-vdW": 3.82, "BEEF-vdW": 3.18}, "one_density_is_within_0.05_eV_of_the_lowest_in_every_method": false, "energy_of_each_added_molecule_eV": {"from 3.18 to 3.82 per nm²": {"rev-vdW-DF2": -4.9, "r²SCAN+rVV10": -5.4, "optB88-vdW": -5.7, "BEEF-vdW": -4.0}, "from 3.82 to 4.77 per nm²": {"rev-vdW-DF2": -4.7, "r²SCAN+rVV10": -4.9, "optB88-vdW": -5.3, "BEEF-vdW": -4.4}}, "note": "An added molecule's energy is a small difference between two layers, which magnifies their errors several times."}, "structure_of_one_layer": {"molecules_per_nm²": 4.77, "cell_Å": [[4.488, 0.898, 0.0], [-0.898, 4.488, 0.0], [0.0, 0.0, 48.0]], "atoms_Å": ["Zr -0.45 2.24 1.00 held", "N 1.80 2.69 1.00 held", "Zr 1.80 2.69 3.29 held", "N -0.45 2.24 3.29 held", "Zr -0.45 2.25 5.57", "N 1.79 2.69 5.64", "Zr 1.80 2.70 7.92", "N 2.26 0.44 7.85", "Zr 2.24 0.45 1.00 held", "N 0.00 0.00 1.00 held", "Zr 0.00 0.00 3.29 held", "N 2.24 0.45 3.29 held", "Zr 2.25 0.45 5.58", "N 0.00 0.00 5.65", "Zr 0.00 -0.00 7.92", "N -0.47 2.26 7.82", "O 2.34 0.52 11.50", "P 1.07 1.27 10.89", "O 1.58 2.42 10.03", "O 0.16 0.26 10.15", "C 0.19 1.93 12.30", "C 0.02 1.00 13.51", "C -0.86 1.64 14.58", "C -1.12 0.73 15.78", "C -2.02 1.37 16.84", "C -2.30 0.46 18.03", "C -3.21 1.10 19.08", "C -3.50 0.19 20.28", "C -4.39 0.84 21.33", "C -4.67 -0.07 22.53", "C -5.54 0.60 23.60", "C -5.80 -0.30 24.81", "H -1.31 -0.23 10.96", "H 0.72 2.85 12.58", "H -0.80 2.25 11.91", "H 1.02 0.76 13.93", "H -0.43 0.04 13.20", "H -1.83 1.92 14.13", "H -0.40 2.58 14.93", "H -0.15 0.44 16.24", "H -1.58 -0.22 15.43", "H -2.97 1.67 16.37", "H -1.55 2.31 17.20", "H -1.34 0.16 18.51", "H -2.77 -0.48 17.67", "H -4.16 1.40 18.61", "H -2.74 2.04 19.44", "H -2.54 -0.12 20.74", "H -3.97 -0.75 19.92", "H -5.35 1.14 20.87", "H -3.92 1.78 21.68", "H -3.71 -0.39 22.98", "H -5.17 -0.99 22.19", "H -5.04 1.53 23.94", "H -6.50 0.91 23.15", "H -6.42 0.21 25.57", "H -4.85 -0.60 25.29", "H -6.32 -1.22 24.51"]}, "run_times": ["rev-vdW-DF2 relaxation of a molecule in VASP, with the learned potential PET-MAD-S choosing the steps, 4 runs (43 atoms): 391 to 605 s each on 32 vCPUs (AMD EPYC, Intel Xeon).", "single points of a molecule in VASP, in rev-vdW-DF2, optB88-vdW, BEEF-vdW (43 atoms): 412 s on 32 vCPUs (AMD EPYC).", "single points of a molecule in VASP, in r²SCAN+rVV10 (43 atoms): 683 s on 32 vCPUs (AMD EPYC).", "rev-vdW-DF2 relaxation of a molecule in VASP, with the learned potential PET-MAD-S choosing the steps (2 atoms): 160 s on 8 vCPUs (AMD EPYC).", "single points of a molecule in VASP, in rev-vdW-DF2, optB88-vdW, BEEF-vdW (2 atoms): 206 s on 8 vCPUs (AMD EPYC).", "single points of a molecule in VASP, in r²SCAN+rVV10 (2 atoms): 183 s on 8 vCPUs (AMD EPYC).", "search over packings with the learned potential PET-MAD-S and D3, 12 runs (28 to 66 atoms): 121 to 759 s each on 16 vCPUs (AMD EPYC, Intel Xeon).", "rev-vdW-DF2 relaxation in VASP, with the learned potential PET-MAD-S choosing the steps, 11 runs (58 to 124 atoms): 993 to 4,629 s each on 32 vCPUs (AMD EPYC, Intel Xeon).", "rev-vdW-DF2 relaxation in VASP, with the learned potential PET-MAD-S choosing the steps, 6 runs (16 to 40 atoms): 523 to 2,138 s each on 16 vCPUs (AMD EPYC, Intel Xeon).", "single points in VASP, in rev-vdW-DF2, optB88-vdW, BEEF-vdW, 3 runs (58 to 124 atoms): 1,331 to 5,634 s each on 32 vCPUs (AMD EPYC).", "single points in VASP, in r²SCAN+rVV10, 6 runs (16 to 124 atoms): 1,138 to 5,493 s each on 32 vCPUs (AMD EPYC, Intel Xeon).", "single points in VASP, in rev-vdW-DF2, with spin, 3 runs (58 to 124 atoms): 968 to 1,317 s each on 32 vCPUs (AMD EPYC).", "single points in VASP, in rev-vdW-DF2, optB88-vdW, BEEF-vdW, 3 runs (16 to 40 atoms): 1,608 to 5,045 s each on 16 vCPUs (AMD EPYC, Intel Xeon).", "search over packings with the learned potential PET-MAD-S and D3, 6 runs (64 to 124 atoms): 342 to 954 s each on 32 vCPUs (AMD EPYC, Intel Xeon)."]}